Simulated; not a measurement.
{"formula": "Pt5Ga3", "space_group": "Pbam", "property": "plasma frequency and Fermi velocity", "method": {"name": "r²SCAN", "program": "The DFT code and BoltzTraP2 26.3.1", "known_error": "In our tests on 28 metals, its plasma frequencies missed the measured ones by 13% in the median and were mostly too high, most of all in the magnets Fe and FeSn, at 1.7 and 2.6 times the measured."}, "notes": ["BoltzTraP2 interpolated the bands from 1017 irreducible k-points. The sums over the Fermi surface are at 300 K, without spin–orbit coupling. The plasma frequency is Drude's, unscreened. All electrons are taken to have one mean free path λ, which isn't calculated. Correlations that make electrons heavier are left out."], "values": {"plasma_frequency_eV": 3.86, "rms_fermi_velocity_1e5_m_per_s": 5.43, "resistivity_times_mean_free_path_1e-16_ohm_m2": 19.5, "lowest_plasma_frequency_eV": 3.26, "highest_plasma_frequency_eV": 4.5, "resistivity_times_mean_free_path_along_best_axis_1e-16_ohm_m2": 15.6, "resistivity_times_mean_free_path_along_worst_axis_1e-16_ohm_m2": 24.6}, "structure": {"cell": {"a": 5.516, "b": 10.949, "c": 3.943}, "sites": [["Pt", "2a", 0, 0, 0], ["Pt", "4g", 0.0734, 0.2713, 0], ["Pt", "4h", 0.21, 0.6075, 0.5], ["Ga", "2c", 0, 0.5, 0], ["Ga", "4h", 0.1715, 0.8574, 0.5]], "relaxed_in": "r²SCAN", "starting_structure": "a guess, made by putting other elements into another crystal's structure, and relaxing or resizing it with learned potentials"}, "ground_state": {"method": "r²SCAN", "program": "dft", "energy_above_hull_meV_per_atom": 21, "magnetic_order": "none"}, "notes_on_the_results": {"notes": ["The plasma frequency is 4.50 eV along b, 3.71 along a and 3.26 along c, with a root mean square of 3.86. On their own k-mesh, these sums have 0.29 states per eV and atom at the Fermi level.", "The resistivity times λ is 15.6 × 10⁻¹⁶ Ω m² along b, 20.3 along a and 24.6 along c, with a harmonic mean of 19.5."]}, "run_times": {"this_property": ["r²SCAN single point with band energies, 8 runs (16 atoms, 180 k-points): from 10 s (bands at 64 k-points) to 54 s (bands at 320 k-points) on 16 vCPUs, summing to 3.8 min.", "BoltzTraP2, band interpolation and Boltzmann transport, 4 runs (16 atoms): from 5 s (6 bands, 165 irreducible k-points) to 9 s (6 bands, 1,017 irreducible k-points) on 4 vCPUs (Intel Xeon), summing to 26 s.", "Together these used 63 vCPU-minutes."]}}